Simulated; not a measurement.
{"formula": "Ce2PtP2O", "space_group": "C2/m", "property": "Bader charges", "method": {"name": "r²SCAN, with Bader's analysis of the density", "program": "our DFT code", "known_error": "In our tests on over 100 crystals, our DFT code's and VASP's mean charges of an element differed by 0.01 e in the median, and by about 0.3 e at most, in perchlorates, where our DFT code's match a calculation with all the electrons."}, "notes": ["Sites are numbered by element in the order of the structure's list, and are given only where an element's atoms differ by 0.05 e or more.", "A Bader charge is not an oxidation state: in a salt it's usually smaller, and in an alloy it also counts how the atoms share the space.", "Our own script averages the atoms' charges, and gives any maximum of the density on a bond between two like atoms of a non-metal or metalloid to those atoms.", "Electrons between the atoms, as in an electride, count as an atom's unless the density has a maximum there.", "The values leave out spin–orbit coupling.", "The remaining notes are on the crystal's structure and ground state.", "r²SCAN leaves the 4f electron of trivalent Ce at the Fermi level, which can make an insulator a metal. A partly filled 4f shell has several states in r²SCAN, and a calculation can end in one that is up to 0.1 eV per atom above the lowest.", "r²SCAN can give a metal moments that are too large, or that the real one lacks, and can choose the wrong order."], "values": {"mean_charges_e": {"Ce": 1.86, "Pt": -0.78, "P": -0.81, "O": -1.31}, "charges_of_unlike_sites_e": {"Ce1": 1.96, "Ce2": 1.75, "P1": -0.85, "P2": -0.77}, "mean_basin_volumes_Å3": {"Ce": 18.7, "Pt": 23.4, "P": 21.5, "O": 13.0}}, "structure": {"cell": {"a": 14.991, "b": 4.112, "c": 9.847, "beta": 129.62}, "sites": [["Ce", "4i", 0.1301, 0, 0.4532], ["Ce", "4i", 0.1734, 0, 0.1085], ["Pt", "4i", 0.4182, 0, 0.2051], ["P", "4i", 0.1426, 0, 0.7667], ["P", "4i", 0.4569, 0, 0.8596], ["O", "4i", 0.2708, 0, 0.4155]], "relaxed_in": "r²SCAN", "starting_structure": "a guess, made by putting other elements into another crystal's structure, and relaxing or resizing it with learned potentials"}, "ground_state": {"method": "r²SCAN", "program": "our DFT code", "energy_above_hull_meV_per_atom": 11, "magnetic_order": "antiferromagnetic"}, "run_times": {"this_property": ["Our DFT code, r²SCAN single point with Bader charges, with its SCF unconverged (24 atoms, 240 k-points, spin-polarised): 15 min on 16 vCPUs (Intel Xeon).", "Our DFT code, r²SCAN single point with Bader charges (24 atoms, 240 k-points, spin-polarised): 48 min on 32 vCPUs (Intel Xeon).", "Together these used 30 vCPU-hours."]}}